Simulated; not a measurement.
{"title": "Ordered monolayers of R–PO(OH)₂ (R = 1H,1H,2H,2H-perfluorodecyl) on bare Ru(0001)", "method": "Plane-wave PAW DFT in VASP 6.6.1, at 0 K with no vibrations. rev-vdW-DF2 relaxed the structures, and r²SCAN+rVV10, optB88-vdW and BEEF-vdW are single points on those. The three vdW-DFs use VASP's recommended PAW datasets at 500 eV, and r²SCAN+rVV10 harder ones at 600 eV. The single points have real-space projectors, a dipole correction and on a metal a finer mesh of k-points than the relaxations. Smearing is Gaussian, of 0.15 eV on a metal and otherwise 0.03, and energies are extrapolated to none. At each density, rigid molecules with extended chains were packed from random starts, the learned potential PET-MAD-S with D3 relaxed and varied the best of those, and DFT relaxed the lowest few. The free molecule is the lowest of up to four conformers, with its chain extended. A second search on the potential began from the lowest arrangements of the heads and their protons that it had found with ethyl tails.", "known_errors": "This kind of calculation missed our marks against measured monolayers, each of which was compared at its measured density, or else at the one with the lowest energy per molecule. For 33 layers the change of work function was off by 0.5 to 0.6 eV (69 to 87%, by the functional), mostly too negative, which is about as poor as guessing one value. Only 8 of those were measured from a clean face, and there rev-vdW-DF2 was off by 0.4 eV (56%). The tilts of 22 were off by 23° (109%), mostly too large. The thicknesses of 13 were off by 18%, and the densities of 18 by 19%, both mostly too small. The energies are unchecked. A second, harder search of 55 random layers found a packing over 0.1 eV lower for 3 of them, by up to 0.3 eV (16%). It moved their changes of work function, which depend strongly on the packing, by about 0.14 eV (12%) on average, and by up to 1.6 eV. Finer k-points moved 16 layers' energies by at most 0.02 eV (0.3% on average). The layer is a perfect crystal with at most three molecules in its cell, on a flat face. So small a cell can space the heads unevenly, which overstates a layer's crowding. A real layer has disordered chains, domains and pinholes, and may rebuild the face, as thiolates do on Cu, Ag and Au by binding adatoms. The search started from the stated form of the head, with acidic protons free to move, so another form may be lower. No barrier to forming the layer, or to its falling apart, was calculated. The energies leave out the entropy that a gas loses on binding, and any solvent, so they don't by themselves say which density forms. ", "face": {"name": "bare Ru(0001)", "made": "The slab was cut from the bulk crystal, with 4 atomic layers. The lowest 2 are held at the bulk's places. It keeps the lattice constants of r²SCAN+rVV10, and was relaxed again in each layer's own cell."}, "molecule": {"formula": "C₁₀H₆F₁₇O₃P", "smiles": "OP(=O)(O)CCC(F)(F)C(F)(F)C(F)(F)C(F)(F)C(F)(F)C(F)(F)C(F)(F)C(F)(F)F", "R": "1H,1H,2H,2H-perfluorodecyl"}, "equation": "R–PO(OH)₂ → RPO₃H* + ½ H₂", "notation": "* marks what is on the face, and a negative energy is downhill from the clean face and the gas. A tilt is from the face's normal, and the thickness runs from the clean face's highest atom to each molecule's highest, both other than H, and is averaged over the cell's molecules. The change of work function is that of the vacuum level over the face, against that under the slab.", "layers": [{"molecules_per_nm²": 3.17, "area_per_molecule_Å²": 31.5, "molecules_in_the_cell": 2, "k_points": "5×6", "energy_of_the_equation_per_molecule_eV": {"rev-vdW-DF2": -2.63, "r²SCAN+rVV10": -3.07, "optB88-vdW": -3.16, "BEEF-vdW": -2.3}, "energy_per_area_in_rev-vdW-DF2_eV_per_nm²": -8.4, "work_function_of_the_clean_slab_eV": {"rev-vdW-DF2": 5.34, "r²SCAN+rVV10": 5.17, "optB88-vdW": 5.32, "BEEF-vdW": 5.23}, "tilt_of_each_tail_degrees": [36, 39], "thickness_Å": 14.7, "gauche_bonds_within_the_cell's_tails": 0, "each_molecule's_bonds_to_the_face_Å": ["O–Ru 2.18, O–Ru 2.21, O–Ru 2.37", "O–Ru 2.21, O–Ru 2.24, O–Ru 2.24"], "packings_relaxed_with_the_potential": 240, "DFT's_other_packings_above_it_eV_per_molecule": [0.03, 0.09, 0.1]}, {"molecules_per_nm²": 2.65, "area_per_molecule_Å²": 37.8, "molecules_in_the_cell": 1, "k_points": "6×8", "energy_of_the_equation_per_molecule_eV": {"rev-vdW-DF2": -2.45, "r²SCAN+rVV10": -2.84, "optB88-vdW": -2.95, "BEEF-vdW": -2.16}, "energy_per_area_in_rev-vdW-DF2_eV_per_nm²": -6.5, "work_function_of_the_clean_slab_eV": {"rev-vdW-DF2": 5.35, "r²SCAN+rVV10": 5.18, "optB88-vdW": 5.33, "BEEF-vdW": 5.24}, "tilt_of_each_tail_degrees": [50], "thickness_Å": 12.9, "gauche_bonds_within_the_cell's_tails": 0, "each_molecule's_bonds_to_the_face_Å": ["O–Ru 2.19, O–Ru 2.21, O–Ru 2.29"], "packings_relaxed_with_the_potential": 239, "DFT's_other_packings_above_it_eV_per_molecule": [0.03, 0.17]}, {"molecules_per_nm²": 2.27, "area_per_molecule_Å²": 44.1, "molecules_in_the_cell": 1, "k_points": "7×7", "energy_of_the_equation_per_molecule_eV": {"rev-vdW-DF2": -2.23, "r²SCAN+rVV10": -2.62, "optB88-vdW": -2.76, "BEEF-vdW": -1.94}, "energy_per_area_in_rev-vdW-DF2_eV_per_nm²": -5.1, "work_function_of_the_clean_slab_eV": {"rev-vdW-DF2": 5.34, "r²SCAN+rVV10": 5.16, "optB88-vdW": 5.32, "BEEF-vdW": 5.23}, "tilt_of_each_tail_degrees": [54], "thickness_Å": 11.6, "gauche_bonds_within_the_cell's_tails": 0, "each_molecule's_bonds_to_the_face_Å": ["O–Ru 2.11, O–Ru 2.12"], "packings_relaxed_with_the_potential": 230, "DFT's_other_packings_above_it_eV_per_molecule": [0.01, 0.03, 0.14]}], "between_the_densities": {"molecules_per_nm²_with_the_lowest_energy_per_molecule": {"rev-vdW-DF2": 3.17, "r²SCAN+rVV10": 3.17, "optB88-vdW": 3.17, "BEEF-vdW": 3.17}, "one_density_is_within_0.05_eV_of_the_lowest_in_every_method": true, "energy_of_each_added_molecule_eV": {"from 2.65 to 3.17 per nm²": {"rev-vdW-DF2": -3.6, "r²SCAN+rVV10": -4.2, "optB88-vdW": -4.2, "BEEF-vdW": -3.0}}, "note": "An added molecule's energy is a small difference between two layers, which magnifies their errors several times."}, "structure_of_one_layer": {"molecules_per_nm²": 3.17, "cell_Å": [[-8.091, -4.671, 0.0], [1.348, -7.007, 0.0], [0.0, 0.0, 42.0]], "atoms_Å": ["Ru -5.39 -7.79 1.00 held", "Ru -4.05 -8.56 3.13 held", "Ru -5.40 -7.79 5.30", "Ru -4.02 -8.56 7.32", "Ru -6.74 -5.45 1.00 held", "Ru -5.39 -6.23 3.13 held", "Ru -6.74 -5.45 5.27", "Ru -5.39 -6.24 7.36", "Ru -4.05 -5.45 1.00 held", "Ru -2.70 -6.23 3.13 held", "Ru -4.05 -5.45 5.29", "Ru -2.70 -6.25 7.35", "Ru -5.39 -3.11 1.00 held", "Ru -4.05 -3.89 3.13 held", "Ru -4.05 -10.12 5.29", "Ru -4.03 -3.84 7.35", "Ru -1.35 -5.45 1.00 held", "Ru 0.00 -6.23 3.13 held", "Ru -1.35 -5.46 5.26", "Ru -0.02 -6.26 7.32", "Ru -2.70 -3.11 1.00 held", "Ru -1.35 -3.89 3.13 held", "Ru -2.70 -3.12 5.27", "Ru -1.34 -3.85 7.30", "Ru -2.70 -7.79 1.00 held", "Ru -2.70 -1.56 3.13 held", "Ru -2.71 -7.79 5.26", "Ru -1.33 -8.58 7.30", "Ru 0.00 -3.11 1.00 held", "Ru -6.74 -8.56 3.13 held", "Ru 0.01 -3.12 5.28", "Ru -6.75 -8.55 7.39", "Ru -1.35 -0.78 1.00 held", "Ru 0.00 -1.56 3.13 held", "Ru 0.00 -7.79 5.26", "Ru -0.03 -1.59 7.31", "Ru -6.74 -10.12 1.00 held", "Ru -6.74 -3.89 3.13 held", "Ru -6.74 -10.12 5.29", "Ru -5.41 -10.91 7.35", "O -3.85 -3.76 9.52", "P -3.80 -5.18 10.06", "O -2.67 -6.09 9.56", "O -5.21 -5.94 9.70", "C -3.70 -5.18 11.86", "C -3.91 -6.61 12.40", "C -3.42 -6.73 13.82", "F -3.96 -5.74 14.62", "F -2.04 -6.55 13.86", "C -3.75 -8.11 14.46", "F -5.05 -8.42 14.16", "F -2.96 -9.06 13.86", "C -3.59 -8.18 16.02", "F -4.62 -7.47 16.56", "F -2.42 -7.57 16.36", "C -3.58 -9.63 16.60", "F -4.62 -10.34 16.07", "F -2.40 -10.22 16.23", "C -3.70 -9.70 18.17", "F -2.62 -9.07 18.71", "F -4.83 -9.04 18.55", "C -3.80 -11.17 18.74", "F -2.92 -11.98 18.08", "F -5.06 -11.63 18.53", "C -3.49 -11.25 20.27", "F -2.14 -11.17 20.45", "F -4.08 -10.20 20.92", "C -3.98 -12.57 20.95", "F -5.33 -12.57 21.08", "F -3.62 -13.65 20.21", "F -3.43 -12.67 22.17", "H -5.98 -5.27 9.78", "H -4.45 -4.49 12.27", "H -2.71 -4.78 12.12", "H -3.35 -7.35 11.79", "H -4.97 -6.88 12.36", "O -6.83 -8.75 9.62", "P -6.81 -10.20 10.06", "O -5.65 -11.06 9.54", "O -8.15 -10.99 9.56", "C -6.85 -10.38 11.86", "C -7.13 -11.85 12.26", "C -6.68 -12.10 13.68", "F -7.21 -11.16 14.54", "F -5.30 -11.98 13.75", "C -7.05 -13.52 14.24", "F -8.35 -13.79 13.91", "F -6.25 -14.44 13.60", "C -6.90 -13.67 15.79", "F -7.93 -12.98 16.37", "F -5.72 -13.09 16.17", "C -6.90 -15.15 16.32", "F -7.93 -15.83 15.73", "F -5.72 -15.72 15.94", "C -7.05 -15.28 17.88", "F -6.00 -14.62 18.46", "F -8.22 -14.70 18.27", "C -7.07 -16.76 18.41", "F -6.12 -17.50 17.78", "F -8.29 -17.30 18.11", "C -6.85 -16.88 19.96", "F -5.52 -16.75 20.22", "F -7.52 -15.89 20.61", "C -7.31 -18.26 20.55", "F -8.65 -18.36 20.56", "F -6.80 -19.28 19.83", "F -6.86 -18.35 21.82", "H -9.10 -10.71 9.77", "H -7.60 -9.70 12.28", "H -5.86 -10.05 12.23", "H -6.60 -12.56 11.61", "H -8.21 -12.07 12.18"]}, "run_times": ["rev-vdW-DF2 relaxation of a molecule in VASP, with the learned potential PET-MAD-S choosing the steps, 3 runs (37 atoms): 749 to 2,086 s each on 32 vCPUs (AMD EPYC).", "single points of a molecule in VASP, in rev-vdW-DF2, optB88-vdW, BEEF-vdW (37 atoms): 1,159 s on 32 vCPUs (AMD EPYC).", "single points of a molecule in VASP, in r²SCAN+rVV10 (37 atoms): 684 s on 32 vCPUs (AMD EPYC).", "rev-vdW-DF2 relaxation of a molecule in VASP, with the learned potential PET-MAD-S choosing the steps (2 atoms): 160 s on 8 vCPUs (AMD EPYC).", "single points of a molecule in VASP, in rev-vdW-DF2, optB88-vdW, BEEF-vdW (2 atoms): 206 s on 8 vCPUs (AMD EPYC).", "single points of a molecule in VASP, in r²SCAN+rVV10 (2 atoms): 183 s on 8 vCPUs (AMD EPYC).", "search over packings with the learned potential PET-MAD-S and D3, 6 runs (64 to 112 atoms): 329 to 861 s each on 32 vCPUs (AMD EPYC, Intel Xeon).", "rev-vdW-DF2 relaxation in VASP, with the learned potential PET-MAD-S choosing the steps, 11 runs (60 to 112 atoms): 1,446 to 19,181 s each on 32 vCPUs (AMD EPYC, Intel Xeon).", "rev-vdW-DF2 relaxation in VASP, with the learned potential PET-MAD-S choosing the steps, 7 runs (24 to 40 atoms): 1,033 to 13,200 s each on 16 vCPUs (AMD EPYC, Intel Xeon).", "single points in VASP, in rev-vdW-DF2, optB88-vdW, BEEF-vdW, 4 runs (60 to 112 atoms): 3,857 to 15,592 s each on 32 vCPUs (AMD EPYC, Intel Xeon).", "single points in VASP, in rev-vdW-DF2, optB88-vdW, BEEF-vdW, 4 runs (24 to 40 atoms): 4,356 to 14,308 s each on 16 vCPUs (AMD EPYC).", "single points in VASP, in r²SCAN+rVV10, 6 runs (24 to 112 atoms): 5,849 to 17,084 s each on 32 vCPUs (AMD EPYC, Intel Xeon).", "single points in VASP, in rev-vdW-DF2, with spin, 3 runs (60 to 112 atoms): 883 to 4,589 s each on 32 vCPUs (AMD EPYC).", "search over packings with the learned potential PET-MAD-S and D3, 12 runs (36 to 64 atoms): 134 to 688 s each on 16 vCPUs (AMD EPYC, Intel Xeon)."]}